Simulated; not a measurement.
{"film": "amorphous In–Ga–Zn oxide (In:Ga:Zn = 2:2:1)", "defect": "an added N₂ molecule", "series": "N₂ molecules in amorphous In–Ga–Zn oxide (In:Ga:Zn = 2:2:1), from site to site", "method": "Plane-wave PAW DFT in our DFT code, at the one k-point (¼, ¼, ¼) and at the film's own fixed lattice. r²SCAN found the structures, with the middle of a smooth cutoff at 330 eV in the searches and then at 540 eV. HSE06, DD-PBE0 and HISS are single points at those structures, at 510 eV. DD-PBE0 has 1/ε∞ = 0.278 of exact exchange, by the film's calculated ε∞, and HISS is a double range-separated hybrid. An even number of electrons was relaxed without spin, and then tested for a lower magnetic state in r²SCAN, but not in the hybrids. \"HSE06, relaxed\" is no single point, but has each structure converged again in HSE06. At each charge DFT relaxed starting structures about the site. Where a first round of those gave a form of the wanted sort, with an even number of electrons, a learned potential proposed more. The lowest form of that sort was taken, which needn't be the lowest in the cell. Where hops were searched, it then settled, step by step, into any lower minimum that it reaches with its charge kept, either over less than 0.2 eV or, if that minimum is no hop away, by a way no higher than its lowest hop. The film wasn't annealed about it. Only whole, neutral N₂ was searched. The first starts lay within about 3.5 Å of the chosen O, and were followed wherever they relaxed to. No dispersion correction was added, which would lower a molecule's energy in the film. Its turning and rattling are treated as harmonic vibrations, which is crude in a wide void. A formation energy counts from the free molecule at rest. The edges are from a 2×2×2 mesh through Γ. Electrons that spread over more than a quarter of the atoms are the band's, and give no value. Atoms' charges and spins, lengths and harmonic wavenumbers are r²SCAN's, the last with all but the defect's own atoms held. A free energy adds the ideal gases, those atoms' modes and an O₂'s spin states, less the chosen O's three modes for each O of the film that those atoms include or replace, and no other change in the film's vibrations or edges. To see whether the glass itself had relaxed, each of r²SCAN's forms was undone and relaxed, which can miss a gain. A form one hop away wasn't, and may include one. It's the end of a hop that was recorded, and others may end lower. In, Ga and Zn count as bonded to O, F or N within 2.65, 2.35 and 2.5 Å, and to Cl within 0.35 more. Two anions are bonded within 2.1 Å, or 2.3 with Cl. A metal's count of O leaves out an added O₂. Its bond to O is broken or made if it passes that length by 0.15 Å on both sides. Coordinates are in Å from the middle of the defect's anions, or from the O that has most of a lone hole, as are a form's distances to the chosen site and to other forms. The film's change leaves out any atom that is added or taken out, with its bonds.", "film's_making": "The film is modelled by 8 cubic, periodic and stoichiometric cells of 168 atoms, with no surface and no hydrogen of their own. A learned potential cooled each from a melt, at 10 K/ps from 1,900 to 700 K, at no pressure. r²SCAN relaxed the cells to zero pressure, though a cube keeps a shear stress of about 1 GPa, and aged them: it put a vacancy (neutral, and +2) or a proton at each O, or a hydride beside each metal atom, relaxed, undid that and relaxed again, and kept any form that was over 0.04 eV lower with no O–O or metal–metal bond. A wider search can still find lower ones. A sputtered or ALD film isn't made so, and its structure may differ.", "known_errors": "At 30 sites of ten such defects in three compositions, r²SCAN's search was repeated with up to twice the starts and other random shakes. Of their 55 forms, 51 kept their energy within 0.05 eV. The other four differed by 0.3 to 0.5 eV (20 to 35% of r²SCAN's mean gap), two each way, so a search can miss a lower form. In cells four times as large, relaxed again in r²SCAN at the lower cutoff and with no new search, 55 formation energies moved by 0.13 eV, and 39 levels by 0.12 (root mean squares; both about 9% of that gap). Those of charged added O, of two holes and of two trapped electrons moved by up to 0.5. At the same structures, 16 r²SCAN levels differed in VASP by 0.04 eV, and 47 formation energies by 0.08 (root mean squares; 3 and 6% of that gap).", "lab_check": "No energy or level of this defect in an amorphous film was compared with a measurement, so those and their trends with composition are unchecked.", "cell": {"atoms": "In28 Ga28 Zn14 O98", "side_Å": 13.03, "film's_density_g/cm³": 5.88}, "site": "cell 6, site 114, an O that was chosen beside its cell's widest void", "cell's_gap_eV": {"r²SCAN": 1.48, "HSE06": 2.6, "DD-PBE0": 3.57, "HISS": 3.51, "HSE06, relaxed": 2.67}, "charges": [{"charge": "0", "starting_structures": "27", "it_is": "an N₂ molecule", "bonds": ["N–N at 1.095 Å"], "its_anions": [{"atom": "N", "its_metals_(and_how_many_O_each_has)": "none", "Bader_charge_e": -0.06}, {"atom": "N", "its_metals_(and_how_many_O_each_has)": "none", "Bader_charge_e": 0.0}], "from_the_chosen_site_Å": 1.92, "film's_change": {"furthest_move": "O by 1.39 Å", "move_over_0.5_Å": "2 O and 1 In", "bonds_broken": "3 In–O", "bonds_made": "1 In–O and 1 Zn–O"}, "atoms_within_3.5_Å_xyz": "N -0.27 -0.08 -0.47; N 0.27 0.08 0.47; O 0.48 2.72 -0.96; Zn -3.01 -0.25 0.11; O -2.35 -2.00 -0.21; Zn 2.20 2.22 0.00; O -2.71 1.63 0.24; O 3.09 -0.81 -0.01; In 2.03 -2.42 -0.67; O -0.80 -1.55 2.81; O 0.52 -2.50 -2.13; O 0.17 -3.32 0.27; O 1.26 0.41 -3.07; Ga -1.15 -2.97 -1.20", "its_own_atoms'_wavenumbers_cm⁻¹": [2390, 187, 156, 146, 123, 88], "formation_energy_eV": {"r²SCAN": 0.1, "HSE06": 0.34, "DD-PBE0": 0.29, "HISS": 0.1, "HSE06, relaxed": 0.34}, "to_add_for_a_free_energy_eV": {"against": "1 bar of N₂"}}], "note_on_the_runs": "A run of rough relaxations has up to four, with the time of all and the steps of the longest.", "run_times": ["rough r²SCAN relaxations of a search, in our DFT code, 8 runs (168 to 170 atoms): 137 to 2,614 s each on 4 vCPUs (AMD EPYC, Intel Xeon).", "relaxations with a learned potential, and not DFT (170 atoms): 7 s on one shared H100.", "r²SCAN relaxation and single point, in our DFT code, 3 runs (168 to 170 atoms): 293 to 369 s each on 8 vCPUs (AMD EPYC, Intel Xeon).", "single points in HSE06, DD-PBE0, HISS, with the search for lower states, in our DFT code (170 atoms): 53 s on one H100.", "HSE06 relaxation and single point, in our DFT code (170 atoms): 24 s on one H100.", "r²SCAN force constants by finite differences, in our DFT code, 2 runs (168 to 170 atoms): 737 to 1,022 s each on 8 vCPUs (Intel Xeon).", "the molecule N₂ in each method, with its modes, in our DFT code (2 atoms): 272 s on 8 vCPUs (Intel Xeon).", "rough r²SCAN relaxations of a search, in our DFT code (168 atoms): 37 s on 8 vCPUs (AMD EPYC).", "single points in HSE06, DD-PBE0, HISS, with the search for lower states, in our DFT code (168 atoms): 38 s on one H200.", "HSE06 relaxation and single point, in our DFT code (168 atoms): 22 s on one H200.", "single points in r²SCAN, HSE06, DD-PBE0, HISS, with the search for lower states, in our DFT code (168 atoms): 126 s on one H200.", "single points in HSE06, with the search for lower states, in our DFT code (168 atoms): 36 s on one H200."]}